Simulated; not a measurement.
{"formula": "Li2YAtO6", "space_group": "R-3", "property": "orbital make-up of the electronic states", "method": {"name": "r²SCAN, with Löwdin's projections of the states", "program": "our DFT code", "known_error": "In our tests on 61 crystals, our DFT code and VASP agreed within 0.05 eV on a centre and 1 point on a share nine times in ten, but another choice of orbitals often changes a share by 10 to 60% of itself, and typically moves a centre by 0.1 eV, or by 0.3 for an early metal's d and 0.7 for a metal's p."}, "notes": ["Our DFT code projects the states on free atoms' orbitals, made orthogonal by Löwdin's method, and our own script averages over energy, so counts and shares are approximate.", "A shell's centre is the mean energy of the middle 80% of its filled states, over all its element's atoms, and its marks are the means around their 10% and 90% points. Its count includes its share of the bonds, so a formally empty shell has one too.", "What a shell has below the lowest energy that is counted, as in the 2s bands of N, O and F, is left out, so its count can be short.", "Energies are from the valence-band top, and states are counted down to −12 eV. A shell may have gaps between its marks, so its centre is a mean and needn't be a level. Weight in a distant band can pull a mark far out, and the centre too.", "The shares of the highest filled and the lowest empty state are means over any states that are degenerate with them. Those within 0.3 eV can differ, since a flatter band nearby can outweigh that state.", "The rest of the states lies in shells that aren't named, such as most elements' outer s, or in no orbital, as between the atoms. Most metals' empty p shells aren't projected on, so their neighbours' counts and shares take in part of that weight.", "The d shell of Y is wide enough to take in part of the neighbours' states, so its weight in the filled states can be too high.", "These states are calculated without spin–orbit coupling, which would split At 6p.", "The remaining notes are on the crystal's structure and ground state.", "Nearly all the compounds of At from which the hull is built are copies of like elements' compounds, so a missing competing phase is likelier than usual.", "Spin–orbit coupling, left out unless a result names it, is strong in At. In our r²SCAN tests it raised four astatides' formation energies by 0.2 eV per At atom, lowered KAtF₄'s by as much, and narrowed the astatides' gaps by up to 0.9 eV.", "The gap in r²SCAN is typically 20 to 30% too narrow, by our tests."], "structure": {"cell": {"a": 5.265, "c": 15.36}, "sites": [["Li", "6c", 0, 0, 0.2025], ["Y", "3a", 0, 0, 0], ["At", "3b", 0, 0, 0.5], ["O", "18f", 0.0121, 0.3634, 0.2392]], "relaxed_in": "r²SCAN", "starting_structure": "a guess, made by putting other elements into another crystal's structure, with its cell estimated from like compounds, by learned potentials and a fit to DFT's volumes"}, "values": {"filled_shells": {"Y 4d": {"electrons_per_atom": 1.1, "centre_eV": -2.42, "lower_mark_eV": -5.6, "upper_mark_eV": -0.7}, "At 6p": {"electrons_per_atom": 1.5, "centre_eV": -5.07, "lower_mark_eV": -5.4, "upper_mark_eV": -4.6}, "O 2p": {"electrons_per_atom": 5.0, "centre_eV": -1.6, "lower_mark_eV": -4.5, "upper_mark_eV": -0.2}}, "shares_within_0.3_eV_of_the_valence_band_top_percent": {"O 2p": 97, "Y 4d": 1, "the rest": 1}, "shares_within_0.3_eV_of_the_conduction_band_bottom_percent": {"O 2p": 64, "Y 4d": 10, "the rest": 25}, "shares_of_the_highest_filled_state_percent": {"O 2p": 99, "the rest": 1}, "shares_of_the_lowest_empty_state_percent": {"O 2p": 62, "Y 4d": 14, "the rest": 24}}, "ground_state": {"method": "r²SCAN", "program": "our DFT code", "energy_above_hull_meV_per_atom": 62, "magnetic_order": "none"}, "run_times": {"this_property": ["Our DFT code, r²SCAN single point with density of states (10 atoms, 6×6×6 k-mesh, 13×13×13 k-mesh for the density of states): 13 s on 16 vCPUs (Intel Xeon)."]}}